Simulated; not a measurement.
{"reaction": "Nb(CH3O)5 + Si2H6 → NbH(CH3O)4 + CH3OSiH2SiH3", "what": "Exchange of ligands in the gas: CH3O on Nb changes places with H on the Si of Si2H6.", "about": "One reaction of two uncharged molecules in the gas. The first is a precursor for atomic layer or chemical vapour deposition, a fragment of one or the product of its earlier exchanges, and the other a co-reactant, etchant, by-product or radical that it may meet. Such reactions run where doses overlap, and are only analogues of those on a surface. The reaction was listed by rule, so the same pair may react faster in another way, and its molecules may never have been made. Each is taken as a monomer, though some, such as BH3 and many of Al's, dimerise. Formulas show which atoms are joined, and no multiple bonds.", "method": {"program": "PySCF 2.15.1, in Gaussian basis sets with density fitting. Elements beyond Kr have scalar-relativistic core potentials, and lighter ones no relativity.", "search": "The learned potential OrbMol-v2 searched each molecule's shapes, conformers and spins. It sought the path from random guesses with the bonds half made, and by drawing the free molecules together, and followed each saddle down on both sides. Isomers of one complex are taken to interconvert freely.", "structures": "The lowest few forms of each molecule and the lowest path's saddles were relaxed in ωB97X-D3(BJ), in def2-TZVP with def2-SVP on C and H. So were that path's intermediates, and the reactants' complex and the deepest one where the potential binds them by over 34 kJ/mol, in one whole spin. That functional also gave the harmonic vibrations (by finite differences), the dipoles, the Mayer bond orders and the Hirshfeld charges, whose free atoms are spherical, spin-restricted Hartree–Fock ones.", "energies": "Single points on those structures in def2-TZVPD, with no counterpoise correction. ωB97M-V is the main method, and each molecule has the spin that is lowest in it. Open shells are unrestricted, and so is a singlet saddle, pair's complex or molecule with a partly filled d shell, where ωB97X-D3(BJ) finds that lower. Those states were tested for stability only in that functional, from which the others start. The d⁰ molecules of Cr, Ru and Os were tested too, unless a doubt says otherwise, but are taken as open shells only where all four functionals prefer that by 8 kJ/mol or more, since exact exchange favours it. Other singlet molecules are restricted and untested. r²SCAN has no exact exchange, and usually puts barriers too low. Spin–orbit coupling is left out, but for the levels of free O, OH and halogen atoms, which are from separate first-order PBE0 runs in our DFT code.", "thermal_terms": "Ideal gases at 1 bar, of rigid rotors with unscaled harmonic vibrations, each in one conformer. The entropy of modes under about 100 cm⁻¹ is damped by Grimme's formula. All the methods share these terms.", "rates": "Transition-state theory from the free reactants over each saddle, with Eckart's tunnelling. That is in series with their meeting, as hard spheres 5 Å across, and with the products' parting, by detailed balance with such a meeting (or for a single product, with its falling apart at kT/h). They're forward rates, in the limit of high pressure, with any complex in a steady state. An error of 10 kJ/mol changes one eightfold at 300 °C. The shared entropies' error can be tenfold too, and isn't in the spread."}, "known_errors": ["Against measurements on small molecules, ωB97M-V missed three of our five marks. Its reaction enthalpies are off by 7 kJ/mol on average (8%) in 27 cases with no transition metal, which passed, and by 20 (24%) in 14 with one, which missed. Its 16 rates of abstraction are off threefold on average, which passed. Its 12 other rates are off twentyfold, and their changes between like cases by 106%, which missed. The worst are its only two of transition metals: Ti(NMe2)4 with NH3 is ten million times too slow, for no known reason, and Fe(CO)4 with H2, which changes spin, 20,000 times too fast. Its 20 activation energies are off by 7 kJ/mol (42%), which missed. In that order CCSD(T), which lacks that Ti case, is off by 6%, 16%, elevenfold, eightfold and 21%. Four more cases have no calculated rate. Nearly all the rates are of silanes and germanes, and none is of Mo, W, Ru, Rh or Ir, nor of an exchange between centres, a silylation, an addition to an oxo or a transfer of O.", "In 47 random cases with a rate, most of them small, a separate search from other random starts gave one over ten times higher in 1 (2%), by 300,000 times, and over ten times lower in 2.", "DFT refines only the potential's lowest saddle for a stage, unless that fails. "], "molecules": {"Nb(CH3O)5": {"spin": "singlet", "reacting_bonds": ["Nb–O 1.90 Å, order 0.96"], "charges_e": ["Nb +1.00"], "dipole_D": 1.19, "symmetry_number": 1}, "Si2H6": {"spin": "singlet", "reacting_bonds": ["Si–H 1.49 Å, order 0.95"], "charges_e": ["Si +0.20"], "dipole_D": 0.0, "symmetry_number": 6}, "NbH(CH3O)4": {"spin": "singlet", "reacting_bonds": ["Nb–H 1.77 Å, order 0.95"], "charges_e": ["Nb +0.90"], "dipole_D": 1.81, "symmetry_number": 1}, "CH3OSiH2SiH3": {"spin": "singlet", "reacting_bonds": ["Si–O 1.65 Å, order 1.14"], "charges_e": ["Si +0.29"], "dipole_D": 1.21, "symmetry_number": 1}}, "reaction_enthalpy_at_298_K_kJ_mol": {"ωB97M-V": 35.5, "PW6B95-D3(BJ)": 39.4, "PBE0-D3(BJ)": 39.2, "r²SCAN-D4": 47.2, "range": "11.7 kJ/mol, 29% of their mean size", "signs": "agree"}, "of_which_zero_point_kJ_mol": 1.5, "reaction_entropy_at_298_K_J_mol_K": 21.2, "ωB97M-V_reaction_free_energy_at_1_bar_kJ_mol": {"100 °C": 28.1, "200 °C": 26.8, "300 °C": 25.8, "400 °C": 24.8}, "paths": [{"whole_spin": "singlet", "tries": 224, "path": "The lowest found. A lower one may exist.", "stages": [{"saddle_between": "the reactants' complex and the products' complex, by descents on the potential, whose saddle is like this one", "imaginary_mode_cm-1": "97i", "enthalpy_over_the_free_reactants_at_298_K_kJ_mol": {"ωB97M-V": 23.4, "PW6B95-D3(BJ)": 18.3, "PBE0-D3(BJ)": 20.8, "r²SCAN-D4": 24.9, "range": "6.6 kJ/mol, 30% of their mean size", "signs": "agree"}, "of_which_zero_point_kJ_mol": 9.8, "entropy_at_298_K_J_mol_K": -194.3, "parting": ["Nb–O 2.13 Å, order 0.40", "Si–H 1.63 Å, order 0.54"], "forming": ["Nb–H 1.97 Å, order 0.41", "Si–O 1.85 Å, order 0.59"], "other_bonds_between_the_two": ["Nb–Si 2.97 Å, order 0.23"], "charge_on_the_first_reactants_atoms_e": 0.2, "structure_Å": "Nb 0.00 0.00 0.00; C -2.81 0.77 -1.17; H -2.47 0.98 -2.20; H -3.34 -0.20 -1.17; H -3.51 1.56 -0.86; O -1.71 0.73 -0.30; C 1.38 1.02 -2.64; H 2.36 0.62 -2.32; H 1.28 2.07 -2.31; H 1.33 0.99 -3.74; O 0.32 0.27 -2.09; C 2.31 1.87 0.71; H 2.95 0.98 0.58; H 2.42 2.25 1.74; H 2.64 2.65 0.01; O 0.96 1.55 0.47; C 1.89 -2.45 0.29; H 1.38 -2.73 1.23; H 1.61 -3.17 -0.50; H 2.98 -2.51 0.44; O 1.54 -1.14 -0.08; C -1.80 -1.16 2.21; H -1.69 -0.96 3.29; H -2.08 -2.22 2.07; H -2.61 -0.52 1.80; O -0.58 -0.89 1.56; Si -1.65 -1.28 -4.13; H -2.98 -1.64 -3.55; H -1.40 -2.17 -5.29; H -1.76 0.12 -4.65; Si 0.05 -1.51 -2.56; H 1.40 -1.48 -3.24; H 0.03 -3.00 -2.29; H -0.76 -1.40 -1.16"}], "lowest_complexes_found": [{"what": "the products' complex", "enthalpy_over_the_free_reactants_at_298_K_kJ_mol": {"ωB97M-V": -16.5, "PW6B95-D3(BJ)": -9.2, "PBE0-D3(BJ)": -4.9, "r²SCAN-D4": 1.7, "range": "18.2 kJ/mol, 225% of their mean size", "signs": "too near zero to tell"}, "entropy_at_298_K_J_mol_K": -185.3, "parting": ["Nb–O 2.27 Å, order 0.24", "Si–H 4.12 Å, order 0.00"], "forming": ["Nb–H 1.76 Å, order 0.94", "Si–O 1.73 Å, order 0.79"], "other_bonds_between_the_two": ["O–Si 2.04 Å, order 0.40"], "charge_on_the_first_reactants_atoms_e": 0.19}]}], "rates": {"°C": [100, 200, 300, 400], "log10_rate_constant_cm3_per_molecule_and_s": {"ωB97M-V": [-19.9, -19.0, -18.4, -18.0], "PW6B95-D3(BJ)": [-19.2, -18.5, -18.0, -17.6], "PBE0-D3(BJ)": [-19.5, -18.7, -18.2, -17.8], "r²SCAN-D4": [-20.1, -19.2, -18.6, -18.1], "range": [0.9, 0.7, 0.6, 0.5]}, "ωB97M-V_log10_chance_per_collision": [-10.4, -9.6, -9.0, -8.6], "ωB97M-V_limited_at_300_°C_by": "a saddle", "ωB97M-V_tunnelling_factor_at_the_highest_saddle": [1.0, 1.0, 1.0, 1.0]}, "run_times": ["search over shapes, conformers and spins, with the learned potential OrbMol-v2 (26 atoms): 207 s on 16 vCPUs (AMD EPYC).", "ωB97X-D3(BJ) relaxations and vibrations, and single points in four functionals, in PySCF (26 atoms): 2,175 s on 16 vCPUs (AMD EPYC).", "search over shapes, conformers and spins, with the learned potential OrbMol-v2, 3 runs (8 to 22 atoms): 16 to 110 s each on 4 vCPUs (AMD EPYC, Intel Xeon).", "ωB97X-D3(BJ) relaxations and vibrations, and single points in four functionals, in PySCF (8 atoms): 60 s on 4 vCPUs (AMD EPYC).", "ωB97X-D3(BJ) relaxations and vibrations, and single points in four functionals, in PySCF, 2 runs (12 to 22 atoms): 173 to 2,327 s each on 8 vCPUs (AMD EPYC, Intel Xeon).", "search for a reaction's path, with the learned potential OrbMol-v2, 2 runs (34 atoms): 2,064 to 2,481 s each on 16 vCPUs (AMD EPYC).", "ωB97X-D3(BJ) saddle search and vibrations, and single points in four functionals, in PySCF (34 atoms): 6,478 s on 32 vCPUs (AMD EPYC).", "ωB97X-D3(BJ) relaxation of a complex, its vibrations, and single points in four functionals, in PySCF (34 atoms): 5,983 s on 32 vCPUs (AMD EPYC)."]}